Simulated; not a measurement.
{"material": "Fd-3m YPt₂(110) on F-43m BP(110)", "family": "metals on semiconductors and insulators", "design": {"substrate": "BP", "film": "YPt2", "fit": 1}, "method": "One abrupt interface between two stoichiometric slabs in vacuum, at 0 K, with the film strained to the substrate. Indices are on the axes of each space group's standard setting. Each crystal was relaxed beforehand in r²SCAN+rVV10 in VASP. The learned potential PET-MAD ranked its faces and endings, and with D3 chose the arrangement, and but for magnetic metals and some other magnets set the film's thinning and inner displacements and each slab's far face, which DFT holds as they are. r²SCAN+rVV10 in our DFT code (PAW, 480 eV, dipole correction) relaxed up to 6 Å on each side of the interface, and the same atoms of each slab alone, for up to three pairs of endings. The values are those of the pair with the highest work of separation less the cost of its two cuts, which is the potential's less what the bare slabs gain in DFT. Band edges are those of the unstrained bulk crystals in HSE06, plus any spin–orbit shift from r²SCAN in VASP, lined up by the atoms' potentials in each slab's middle, and followed to the interface along any field there.", "check_against_measurements": {"summary": "The barriers were compared with published measurements on 249 pairs, whatever face was measured and with a pair's two barriers related by its measured gap, and were 0.45 eV off for electrons and 0.53 for holes (root mean square), with the largest misses on wide gaps. Their differences between two substrates under one metal beat predicting none, though for electrons only narrowly without the gaps of over 5 eV, but those between two metals on one substrate didn't: they were 0.44 eV off against 0.38, though 70% of those measured at 0.2 eV or more had the right sign. The works were compared with those of 62 pairs, mostly from liquid drops on ceramics or glass and then raised by 28% (the median by which the solid metals' calculated surface energies exceed their liquids' measured surface tensions), and were 0.76 J/m² too high on average, most of all on nitrides, SiC and diamond, and their differences were worse than predicting none (1.04 against 0.54 J/m²). The dipole is unchecked. Where two metals' barriers were calculated to differ by 0.65 eV or more, the measured difference was typically a third of that, so a ranking of metals is the calculation's, and may not hold in real contacts. The 25 electron barriers that were calculated at 0.6 eV or less, with 1.5 eV or more for holes, were 0.5 eV too low on average. About a fifth of the library was added after this comparison: most of its magnets, ordered alloys and semimetals, every crystal of over 24 atoms, and those with Pr, Nd or a noble gas. Eleven electron barriers with those metals, seven of them Cr's, were then 0.77 eV off, or 0.43 without Cr on BN, which was 2.2 eV too low. Three more were stopped unfinished.", "properties": {"electron barrier": {"bar": "missed, with an error in a change of substrate of 0.63 eV, against a bar of 0.40 and 1.31 for predicting no change", "least_change_taken_as_resolved": "0.65 eV"}, "hole barrier": {"bar": "missed, with an error in a change of substrate of 0.80 eV, against a bar of 0.40 and 1.71 for predicting no change", "least_change_taken_as_resolved": "0.8 eV"}}, "failed": {"a barrier's change between two metals on one substrate": "an error of 0.44 eV, against a bar of 0.40 and 0.38 for predicting no change", "work of separation": "an error in a change of 1.04 J/m², against a bar of 0.45 and 0.54 for predicting no change"}}, "known_limit": "Against measurements of liquid metals on crystals with a gap, this method's works of separation did worse than predicting no change. They are those of ideal, clean faces, and can be many times the measured ones, above all on diamond, SiC and nitrides. Our DFT code often warns that a k-mesh, which is shifted off Γ, lacks the crystal's symmetry. For 107 bulk crystals with that warning, the HSE06 gaps were within 0.1 eV of VASP's. Its effect on the slabs is untested.", "warnings": ["Nothing tests how far the two crystals would react in time, or whether this interface could be grown. Other faces, endings or oxygen contents can give very different values."], "substrate": {"formula": "BP", "space_group": "F-43m", "lattice_lengths_A": [4.527, 4.527, 4.527], "face": "(110)", "cells_in_the_ending": 1, "outer_planes_before_relaxing": "BP, BP at 1.6 Å", "on_the_relaxed_bare_face": "each element's outermost atom lies at a depth of 0.0 Å for P and 0.5 Å for B", "hse06_gap_eV": 1.95, "r2scan_rvv10_gap_without_spin_orbit_coupling_eV": 1.38, "spin_orbit_coupling_included": false, "bare_ionisation_energy_eV": 6.09, "bare_electron_affinity_eV": 4.14}, "film": {"formula": "YPt2", "space_group": "Fd-3m", "lattice_lengths_A": [7.633, 7.633, 7.633], "face": "(110)", "cells_in_the_ending": 1, "outer_planes_before_relaxing": "Pt₂, Y₂Pt₂ at 1.3 Å, Pt₂ at 2.7 Å", "on_the_relaxed_bare_face": "each element's outermost atom lies at a depth of 0.0 Å for Pt and 1.0 Å for Y", "note": "The lattice lengths are the unstrained crystal's, and the bare levels the strained film's.", "bare_work_function_eV": 4.35}, "fit": "1 cell of YPt₂(110) on 3 of BP(110), with [1-10] along [1-1-2], in 43.5 Å² and 114 atoms; the film is strained by +2.7% and +2.7% in the plane and −1.6% along its normal", "values": {"electron_barrier_eV": 1.38, "hole_barrier_eV": 0.57, "work_of_separation_J_per_m2": 2.53, "shortest_distance_across_A": 2.22, "interface_dipole_eV": -1.17}, "standard_errors": {}, "definitions": {"electron_barrier_eV": "The substrate's conduction edge less the Fermi level.", "hole_barrier_eV": "The Fermi level less the substrate's valence edge.", "work_of_separation_J_per_m2": "The energy to part the interface into two relaxed slabs, with the film still strained.", "shortest_distance_across_A": "The shortest distance between an atom of the substrate and one of the film.", "interface_dipole_eV": "How far joining raises the film's levels against the substrate's, from where a common vacuum level puts them."}, "search": ["the learned potential PET-MAD, with D3's dispersion, relaxed 32 placings of 3 pairs of endings, and has a work of separation of 2.75 J/m² for this one", "BP ends, before relaxing and in one cell of its face, in BP, BP at 1.6 Å", "YPt₂ ends, before relaxing and in one cell of its face, in Pt₂, Y₂Pt₂ at 1.3 Å, Pt₂ at 2.7 Å"], "other_endings": ["in the same DFT with YPt₂ ending in Y₂Pt₂, Pt₂ at 1.3 Å, Y₂Pt₂ at 2.7 Å, which ranks 0.27 J/m² behind: electron barrier 1.35 eV, hole barrier 0.60 eV, dipole −1.93 eV and work of separation 2.27 J/m², with a bare work function of 3.56 eV for YPt₂ and Pt–B nearest across (its joined cell's furthest atom, of Y, moved 0.43 Å)", "in the same DFT with YPt₂ ending in Pt, Y₂Pt₂ at 1.3 Å, Pt₂ at 2.7 Å (the cut goes through a plane of Pt₂, and leaves it partly filled, with Pt), which ranks 0.38 J/m² behind: electron barrier 1.23 eV, hole barrier 0.72 eV, dipole −1.27 eV and work of separation 2.10 J/m², with a bare work function of 4.09 eV for YPt₂ and Pt–B nearest across (its joined cell's furthest atom, of Pt, moved 0.71 Å)"], "bonding": "shortest distance across 2.22 Å (Pt–B, the film's atom first); contacts within 1.17 times their covalent radii and 0.7 Å of both atoms' shortest: Pt–B 6.9 per nm² at 2.22–2.40 Å, Pt–P 6.9 per nm² at 2.42–2.84 Å, Y–B 4.6 per nm² at 2.73–2.75 Å, Y–P 6.9 per nm² at 2.82–2.98 Å", "structure": {"cell_A": [[3.201, 4.527, 0.0], [-6.402, 4.527, 0.0], [0.0, 0.0, 48.0]], "symbols": "B P B P B P B P B P B P B P B P B P B P B P B P B P B P B P B P B P B P B P B P B P B P B P B P B P B P B P B P B P B P B P B P B P B P B P B P B P B P B P B P B P B P Y Y Pt Pt Pt Pt Y Y Pt Pt Pt Pt Y Y Pt Pt Pt Pt Y Y Pt Pt Pt Pt Y Y Pt Pt Pt Pt", "substrate_atoms": 84, "positions_from_the_learned_potential_A": [[-1.6, 6.56, 7.48], [-3.2, 5.61, 7.01], [-3.2, 4.53, 8.72], [-4.8, 3.43, 8.75], [-1.6, 6.79, 10.36], [-3.2, 5.66, 10.35], [-3.2, 4.53, 11.95], [-1.6, 7.92, 11.95], [-1.6, 6.79, 13.55], [-3.2, 5.66, 13.55], [-3.2, 4.53, 15.15], [-4.8, 3.4, 15.15], [-1.6, 6.79, 16.75], [-3.2, 5.66, 16.75], [-3.2, 4.53, 18.35], [-4.8, 3.4, 18.35], [-1.6, 6.79, 19.95], [-3.2, 5.66, 19.95], [-3.2, 4.53, 21.55], [-4.8, 3.4, 21.55], [-1.6, 6.79, 23.16], [-3.2, 5.66, 23.15], [-3.19, 4.52, 24.74], [-1.6, 7.91, 24.78], [-1.62, 6.79, 26.41], [-3.19, 5.63, 26.34], [-3.25, 4.55, 27.96], [-4.86, 3.45, 28.03], [-4.8, 6.56, 7.48], [0.0, 1.09, 7.01], [0.0, 0.0, 8.72], [1.6, 3.43, 8.75], [-4.8, 6.79, 10.36], [0.0, 1.13, 10.35], [0.0, 0.0, 11.95], [1.6, 3.4, 11.95], [1.6, 2.26, 13.55], [-0.0, 1.13, 13.55], [0.0, 0.0, 15.15], [1.6, 3.4, 15.15], [1.6, 2.26, 16.75], [-0.0, 1.13, 16.75], [0.0, 0.0, 18.35], [1.6, 3.4, 18.35], [1.6, 2.26, 19.95], [-0.0, 1.13, 19.95], [0.0, 0.0, 21.55], [1.6, 3.4, 21.55], [1.6, 2.26, 23.14], [0.0, 1.13, 23.15], [-3.21, 9.04, 24.74], [1.59, 3.39, 24.73], [-4.8, 6.72, 26.25], [-0.03, 1.16, 26.31], [3.09, 4.56, 27.84], [1.69, 3.24, 27.88], [-1.6, 2.03, 7.48], [0.0, 5.61, 7.01], [0.0, 4.53, 8.72], [-1.6, 3.43, 8.75], [-1.6, 2.26, 10.36], [0.0, 5.66, 10.35], [-0.0, 4.53, 11.95], [-1.6, 3.4, 11.95], [-1.6, 2.26, 13.55], [-0.0, 5.66, 13.55], [-0.0, 4.53, 15.15], [-1.6, 3.4, 15.15], [-1.6, 2.26, 16.75], [-0.0, 5.66, 16.75], [-0.0, 4.53, 18.35], [-1.6, 3.4, 18.35], [-1.6, 2.26, 19.95], [-0.0, 5.66, 19.95], [-0.0, 4.53, 21.55], [-1.6, 3.4, 21.55], [-1.6, 2.26, 23.16], [0.0, 5.66, 23.16], [-0.0, 4.54, 24.77], [-1.6, 3.41, 24.76], [-1.6, 2.31, 26.37], [0.02, 5.66, 26.42], [0.11, 4.43, 27.96], [-1.6, 3.4, 28.08], [-5.75, 4.49, 40.99], [0.46, 3.49, 40.99], [-1.05, 6.25, 40.7], [-2.64, 3.99, 40.7], [-3.67, 6.4, 40.16], [-1.63, 1.57, 40.15], [-1.09, 4.59, 38.38], [-4.19, 3.39, 38.38], [0.56, 1.72, 38.5], [2.15, 3.98, 38.49], [-1.85, 1.73, 37.27], [-3.43, 6.24, 37.28], [-5.87, 4.57, 35.92], [0.58, 3.4, 35.92], [-1.04, 6.25, 35.92], [-2.65, 3.98, 35.91], [-3.45, 6.25, 34.59], [-1.84, 1.72, 34.59], [-1.05, 4.54, 33.23], [-4.22, 3.39, 33.26], [0.57, 1.61, 33.28], [2.04, 3.96, 33.31], [-1.79, 1.72, 31.96], [-3.41, 6.35, 32.0], [-5.89, 4.31, 30.51], [0.27, 3.28, 30.43], [-0.98, 6.14, 30.73], [-2.74, 4.0, 30.84], [-3.8, 6.14, 29.42], [-1.69, 1.2, 29.31]], "relaxed_positions_A": [[-1.6, 6.56, 7.48], [-3.2, 5.61, 7.01], [-3.2, 4.53, 8.72], [-4.8, 3.43, 8.75], [-1.6, 6.79, 10.36], [-3.2, 5.66, 10.35], [-3.2, 4.53, 11.95], [-1.6, 7.92, 11.95], [-1.6, 6.79, 13.55], [-3.2, 5.66, 13.55], [-3.2, 4.53, 15.15], [-4.8, 3.4, 15.15], [-1.6, 6.79, 16.75], [-3.2, 5.66, 16.75], [-3.2, 4.53, 18.35], [-4.8, 3.4, 18.35], [-1.6, 6.79, 19.95], [-3.2, 5.66, 19.95], [-3.2, 4.53, 21.55], [-4.8, 3.4, 21.55], [-1.6, 6.79, 23.17], [-3.2, 5.66, 23.15], [-3.2, 4.52, 24.74], [-1.6, 7.92, 24.79], [-1.62, 6.79, 26.42], [-3.2, 5.64, 26.35], [-3.26, 4.55, 27.96], [-4.85, 3.44, 28.05], [-4.8, 6.56, 7.48], [0.0, 1.09, 7.01], [0.0, 0.0, 8.72], [1.6, 3.43, 8.75], [-4.8, 6.79, 10.36], [0.0, 1.13, 10.35], [0.0, 0.0, 11.95], [1.6, 3.4, 11.95], [1.6, 2.26, 13.55], [0.0, 1.13, 13.55], [0.0, 0.0, 15.15], [1.6, 3.4, 15.15], [1.6, 2.26, 16.75], [0.0, 1.13, 16.75], [0.0, 0.0, 18.35], [1.6, 3.4, 18.35], [1.6, 2.26, 19.95], [0.0, 1.13, 19.95], [0.0, 0.0, 21.55], [1.6, 3.4, 21.55], [1.6, 2.26, 23.14], [0.0, 1.13, 23.15], [-3.21, 9.05, 24.75], [1.59, 3.4, 24.74], [-4.8, 6.73, 26.26], [-0.03, 1.16, 26.34], [3.08, 4.58, 27.89], [1.69, 3.24, 27.91], [-1.6, 2.03, 7.48], [0.0, 5.61, 7.01], [0.0, 4.53, 8.72], [-1.6, 3.43, 8.75], [-1.6, 2.26, 10.36], [0.0, 5.66, 10.35], [0.0, 4.53, 11.95], [-1.6, 3.4, 11.95], [-1.6, 2.26, 13.55], [0.0, 5.66, 13.55], [0.0, 4.53, 15.15], [-1.6, 3.4, 15.15], [-1.6, 2.26, 16.75], [0.0, 5.66, 16.75], [0.0, 4.53, 18.35], [-1.6, 3.4, 18.35], [-1.6, 2.26, 19.95], [0.0, 5.66, 19.95], [0.0, 4.53, 21.55], [-1.6, 3.4, 21.55], [-1.6, 2.26, 23.16], [-0.0, 5.67, 23.17], [-0.0, 4.54, 24.77], [-1.6, 3.41, 24.76], [-1.61, 2.31, 26.37], [0.01, 5.66, 26.42], [0.09, 4.42, 27.95], [-1.61, 3.42, 28.09], [-5.75, 4.43, 40.99], [0.47, 3.43, 40.99], [-1.04, 6.19, 40.7], [-2.64, 3.93, 40.7], [-3.66, 6.35, 40.15], [-1.63, 1.51, 40.15], [-1.08, 4.53, 38.37], [-4.18, 3.33, 38.37], [0.56, 1.66, 38.49], [2.16, 3.93, 38.49], [-1.85, 1.67, 37.27], [-3.43, 6.18, 37.27], [-5.86, 4.51, 35.91], [0.58, 3.35, 35.91], [-1.04, 6.19, 35.91], [-2.64, 3.93, 35.91], [-3.44, 6.2, 34.59], [-1.84, 1.66, 34.59], [-1.05, 4.46, 33.22], [-4.22, 3.32, 33.26], [0.58, 1.59, 33.27], [2.1, 3.92, 33.33], [-1.78, 1.68, 31.96], [-3.37, 6.3, 32.0], [-5.88, 4.26, 30.55], [0.23, 3.23, 30.41], [-0.99, 6.05, 30.71], [-2.78, 3.93, 30.78], [-3.81, 6.12, 29.43], [-1.69, 1.17, 29.33]], "largest_force_eV_per_A": 0.025}, "run_times": ["structure search with the learned potential PET-MAD and D3 (114 atoms): 256 s on 16 vCPUs (Intel Xeon).", "r²SCAN+rVV10 potentials and edges of a bulk crystal in our DFT code (2 atoms): 6 s on 16 vCPUs (Intel Xeon).", "HSE06 band edges of a bulk crystal in our DFT code (2 atoms): 7 s on 16 vCPUs (Intel Xeon).", "r²SCAN+rVV10 relaxation of a slab in our DFT code, 7 runs (30 to 114 atoms): 44 to 753 s each on 16 vCPUs (AMD EPYC, Intel Xeon).", "r²SCAN+rVV10 single point of a slab in our DFT code, 7 runs (30 to 114 atoms): 24 to 174 s each on 16 vCPUs (AMD EPYC, Intel Xeon)."]}